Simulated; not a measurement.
{"formula": "Ni6Ge2H", "space_group": "Fm-3m", "property": "Bader charges", "method": {"name": "r²SCAN, with Bader's analysis of the density", "program": "our DFT code", "known_error": "In our tests on over 100 crystals, our DFT code's and VASP's mean charges of an element differed by 0.01 e in the median, and by about 0.3 e at most, in perchlorates, where our DFT code's match a calculation with all the electrons."}, "notes": ["A Bader charge is not an oxidation state: in a salt it's usually smaller, and in an alloy it also counts how the atoms share the space.", "Our own script averages the atoms' charges, and gives any maximum of the density on a bond between two like atoms of a non-metal or metalloid to those atoms.", "Electrons between the atoms, as in an electride, count as an atom's unless the density has a maximum there."], "structure": {"cell": {"a": 7.123}, "sites": [["Ni", "24e", 0.2527, 0, 0], ["Ge", "8c", 0.25, 0.25, 0.25], ["H", "4a", 0, 0, 0]], "relaxed_in": "r²SCAN", "starting_structure": "a guess, made by putting other elements into another crystal's structure, and relaxing or resizing it with learned potentials"}, "values": {"mean_charges_e": {"Ni": -0.02, "Ge": 0.18, "H": -0.25}, "mean_basin_volumes_Å3": {"Ni": 10.4, "Ge": 12.7, "H": 2.7}}, "ground_state": {"method": "r²SCAN", "program": "our DFT code", "energy_above_hull_meV_per_atom": 0, "magnetic_order": "none"}, "run_times": {"this_property": ["Our DFT code, r²SCAN single point with Bader charges (9 atoms, 1,024 k-points): 23 s on 4 vCPUs (Intel Xeon)."]}}